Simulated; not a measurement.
{"what": "One H atom of 25 eV hits Si(100)-(2×1), with one H on each dimer atom, along the normal, as an ion from a plasma would", "aimed_at": "a point 0.1 Å from the highest Si atom", "series": "Other records change one of the energy, the projectile, the angle, the aim and the surface.", "method": "Born–Oppenheimer dynamics on r²SCAN forces from plane-wave PAW DFT in VASP, at a cutoff of 400 eV, with the PAW files Si_GW and H_GW, the Γ point, Gaussian smearing of 0.08 eV and no dipole correction. Our script moved the atoms by velocity Verlet, with a varying time step. The slab was relaxed in r²SCAN, to forces of 0.04 eV/Å, and starts at rest, with no thermal or zero-point motion. The H arrives as a neutral atom with 25 eV far from the surface, and stands for an ion that has been neutralised on its way in. It starts spin-polarised, and the total spin is free to change. The atoms at the slab's back are on weak springs, with friction and a mass of at least 16 daltons, so that they take up the shock as a deep solid would. Atoms over 6.1 Å to the side of the first contact have a weaker friction, which takes up what would have spread sideways, unless the projectile has touched them or they're off their sites. Spin-polarised states are tried as atoms come loose. They're also tried every 70 steps while a bond is broken. From 59 fs on, up to 32 more trials come every four steps while a recoil of B, C, N, O, S, Se, Mo or W that has been torn from its bonds has no moment, or has come back with a high spin (when a lower one is tried), and up to 20 of them every ten steps while a bond is broken and there's no spin. A torn recoil counts as loose. If a trial's state is lower, and the atom or group that gains the moment is loose, that gets the difference back as motion, having been pulled back by too high a state. Otherwise the difference is lost. Whatever comes clear of the slab is taken out of the cell, and its energy is corrected for the rest of its way by calculating it and the slab apart. The run ends 60 fs after the last atom had 1 eV or was on its way out, or at a limit of time or steps. It goes on for up to 510 fs after the hardest collision while a halogen, or a projectile heavier than He, is driven in and most of the energy is potential, since it may then rebound. If a bond has changed, an atom other than H is over 2 Å from its place, or the slab has gained or lost an atom, it's then relaxed with its back held, which is a sudden quench. Any fall to another spin state that VASP made by itself, between trials, counts in the total's error.", "surface": "The slab was cut from the bulk crystal, with 7 atomic layers and an H-capped back. The lowest 2 layers and their H are held. This is the flat monohydride, whereas a wafer that was last cleaned in HF is rougher and richer in H. For this impact it was repeated sideways, to 2 times the area and thickened by 2.7 Å of its crystal. The cell is Si₁₄₄H₄₈, over 236 Å², and 13.1 Å thick. Here only 64 atoms count as its back, and the rest are free.", "known_errors": "This is one trajectory, and no yield or mean. The first collision changes smoothly with the aim and the energy, but what leaves and what damage stays can change wholly with a shift of a few tenths of an Å, as a real surface's vibrations would bring. The surface is undamaged, where one under a plasma is soon disordered. The electrons stay in their ground state, so an ion's neutralisation energy and any heating of the electrons are left out. Along the part of its path that lies no more than 1 Å outside the slab, Lindhard and Scharff's formula puts the projectile's loss to them at 0.9 eV (4% of its energy), which is only a rough guide for so slow an atom. The usual cells' sizes and frictions were tested with the learned potential NEP89 and a ZBL repulsion, on 780 impacts of Ar at 25 to 75 eV on 13 surfaces, against cells of about 800 to 1,500 atoms, which for the amorphous ones were wider but no deeper. The projectile's fate was the same in 97%, and the energy that it kept differed by a mean 0.4% of the impact's. Where either cell lost an atom off its top, both lost as many in about 70%. The counts of broken bonds differed by 28% of their mean. This sort of impact hasn't been checked against measurements.", "doubts": ["Some of these results are doubtful; see the notes after them."], "depths": "Depths count down from the host's top, which is the highest atom of its own elements in the slab at rest, outside any loose molecule, and are negative above that. Bonds are judged by distance.", "first_atoms_near_the_line_of_flight_in_r²SCAN": [{"atom": "H", "depth_Å": -1.39, "off_the_line_by_Å": 0.58, "bonded_to": "1 Si", "its_shortest_bond_Å": 1.49, "Bader_charge_e": -0.62}, {"atom": "Si", "depth_Å": 0.01, "off_the_line_by_Å": 0.1, "bonded_to": "3 Si and 1 H", "its_shortest_bond_Å": 1.49, "Bader_charge_e": 0.57}, {"atom": "Si", "depth_Å": 1.22, "off_the_line_by_Å": 1.94, "bonded_to": "4 Si", "its_shortest_bond_Å": 2.35}, {"atom": "Si", "depth_Å": 4.03, "off_the_line_by_Å": 1.17, "bonded_to": "4 Si", "its_shortest_bond_Å": 2.33}], "the_hardest_collision": {"about": "The step with the greatest force on the projectile, before anything had left. Its potential energy counts from the slab at rest and the projectile far away, and is a single point in each method on r²SCAN's structures. ", "fs": 5.6, "depth_Å": -0.66, "nearest_atom": "Si", "distance_Å": 0.72, "r²SCAN_force_eV_per_Å": 89.5, "the_projectile's_kinetic_energy_eV": 3.01, "potential_energy_eV": {"r²SCAN": 20.74, "r²SCAN+rVV10": 20.71, "PBEsol": 20.45, "RPBE": 20.83}, "the_methods'_spread": "0.38 eV, which is 2% of the impact's energy"}, "starting_structure": {"about": "36 atoms at and beneath the first contact, relaxed in r²SCAN. All places are in Cartesian Å, with x and y from the aim, and z from the host's top. The line of flight crosses x = y = 0 at z = -0.01.", "cell": [[10.872, 10.872, 0.0], [-10.872, 10.872, 0.0], [0.0, 0.0, 27.1]], "r²SCAN_gap_on_these_k-points_eV": 1.33, "atoms": ["H -0.47 0.34 1.39", "H 1.98 -2.11 1.40", "H 2.25 3.06 1.39", "H -3.19 -2.38 1.39", "H 4.70 0.61 1.40", "H -3.45 3.32 1.40", "H -0.73 -4.83 1.40", "Si 1.61 -1.74 0.00", "Si 4.33 0.98 0.00", "Si -1.11 -4.45 0.00", "Si -3.83 3.70 0.00", "Si -0.09 -0.03 -0.01", "Si 2.62 2.68 -0.01", "Si -2.81 -2.75 -0.01", "Si 3.40 -0.81 -1.21", "Si 0.68 -3.53 -1.21", "Si -2.04 4.63 -1.21", "Si -4.75 1.91 -1.21", "Si 0.84 1.75 -1.22", "Si -1.88 -0.96 -1.22", "Si 3.55 4.47 -1.22", "Si -4.60 -3.68 -1.22", "Si -0.60 3.19 -2.45", "Si -3.32 0.47 -2.45", "Si 4.83 -2.24 -2.45", "Si 2.11 -4.96 -2.45", "Si 2.12 0.47 -2.71", "Si -0.60 -2.25 -2.71", "Si -1.96 1.83 -3.84", "Si 0.76 4.55 -3.84", "Si -4.68 -0.89 -3.84", "Si 0.76 -0.89 -4.03", "Si 3.48 1.83 -4.03", "Si -1.95 -3.61 -4.03", "Si -0.63 0.50 -5.29", "Si 2.15 -2.28 -5.30"]}, "notes_on_the_results": {"doubts": ["The run reached its limit of steps at 232 fs, so more might yet have happened."]}, "run_times": ["r²SCAN relaxation in VASP (192 atoms): 1,666 s on 32 vCPUs (AMD EPYC).", "single points of a free atom or molecule in VASP, in several spin states (r²SCAN) (1 atoms): 30 s on 16 vCPUs (AMD EPYC).", "a leg of a r²SCAN trajectory in VASP, 6 runs (193 atoms): 502 to 7,644 s each on 32 vCPUs (AMD EPYC).", "single points in VASP (r²SCAN, r²SCAN+rVV10, PBEsol, RPBE), 2 runs (192 to 193 atoms): 317 to 523 s each on 32 vCPUs (AMD EPYC).", "single points of a free atom or molecule in VASP, in several spin states (r²SCAN, r²SCAN+rVV10, PBEsol, RPBE) (1 atoms): 65 s on 16 vCPUs (AMD EPYC).", "r²SCAN single point in VASP, with Bader's charges by critic2 (192 atoms): 299 s on 32 vCPUs (Intel Xeon)."]}